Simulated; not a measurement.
{"series": "Adsorption of the fluorocarbons on fluorinated bixbyite In₂O₃(111), with 3.4 bridging F per nm²", "what_changes": "the carbon frame", "about": "These values are gathered from the members' own records, and the series may have further members that aren't given here. A pair of members is compared in the methods that have both. The methods disagree on it if two put it in opposite orders, each by more than any stated margin, and it's otherwise too close to tell if one is within that margin. Signs are counted likewise. A percentage is null where the mean size is within the margin. Agreement between methods doesn't show that they're right.", "quantities": [{"quantity": "adsorption energy, in eV", "methods_and_checks": ["Plane-wave PAW DFT, with one adsorbate in a periodic slab's cell. A learned potential proposed the poses, r²SCAN+rVV10 relaxed the best, and the other functionals took its lowest structure, which they relaxed again on metals and left as it was elsewhere, so another form may be lower in them. Each value is for the lowest structure found in which the adsorbate stays whole, counted from the clean slab and the free adsorbate, and is negative for binding. A member that reacted in every start, or in effect in its lowest structure, is missing. Reactions weren't searched for and no barrier was calculated, so a member with no remark on a lower product may be only metastable too. Members can also differ in their cell, as each one's coverage shows, and unlike surfaces in their slab's thickness and in how fully they're ended."], "members": [{"member": "CF4", "note": "0.6 per nm²; no bond to the surface; its class is unchecked against measurements", "r²SCAN+rVV10": -0.41, "rev-vdW-DF2": -0.24, "RPBE-D3": -0.15, "HSE06-D3": -0.27, "ωB97M-V": -0.39}, {"member": "C4F6", "note": "0.6 per nm²; C bonded to the surface's O at 1.32 Å, with 1 In–O bond of the slab opened; on a denser k-mesh than usual; this state may have a partly filled band, so its energy may depend more than usual on the coverage; its class is unchecked against measurements; its own record has a doubt", "r²SCAN+rVV10": -1.89, "rev-vdW-DF2": -1.87, "RPBE-D3": -1.22}, {"member": "C4F8", "note": "0.6 per nm²; F partly bonded to the surface's In at 2.63 Å; its class is unchecked against measurements", "r²SCAN+rVV10": -0.61, "rev-vdW-DF2": -0.35, "RPBE-D3": -0.21, "HSE06-D3": -0.42, "ωB97M-V": -0.59}], "agreement": {"margin": 0.05, "all methods": {"on_each_member's_sign": {"agree": 3, "disagree": 0}, "on_each_pair's_order": {"agree": 3, "disagree": 0}}, "rev-vdW-DF2 against r²SCAN+rVV10": {"on_each_member's_sign": {"agree": 3, "disagree": 0}, "on_each_pair's_order": {"agree": 3, "disagree": 0}, "mean_difference": 0.15, "mean_absolute_difference_as_percent_of_the_mean_size": 15.5, "mean_absolute_difference_in_changes_between_members_as_percent_of_their_mean_size": 16.2}, "RPBE-D3 against r²SCAN+rVV10": {"on_each_member's_sign": {"agree": 3, "disagree": 0}, "on_each_pair's_order": {"agree": 3, "disagree": 0}, "mean_difference": 0.443, "mean_absolute_difference_as_percent_of_the_mean_size": 45.7, "mean_absolute_difference_in_changes_between_members_as_percent_of_their_mean_size": 27.7}, "HSE06-D3 against r²SCAN+rVV10": {"on_each_member's_sign": {"agree": 2, "disagree": 0}, "on_each_pair's_order": {"agree": 1, "disagree": 0}, "mean_difference": 0.165, "mean_absolute_difference_as_percent_of_the_mean_size": 32.4, "mean_absolute_difference_in_changes_between_members_as_percent_of_their_mean_size": 25.0}, "ωB97M-V against r²SCAN+rVV10": {"on_each_member's_sign": {"agree": 2, "disagree": 0}, "on_each_pair's_order": {"agree": 1, "disagree": 0}, "mean_difference": 0.02, "mean_absolute_difference_as_percent_of_the_mean_size": 3.9, "mean_absolute_difference_in_changes_between_members_as_percent_of_their_mean_size": 0.0}}}]}